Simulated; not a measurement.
{"series": "Adsorption of AlCl3 on AlN(10-10)", "what_changes": "how the surface is ended", "about": "These values are gathered from the members' own records, and the series may have further members that aren't given here. A pair of members is compared in the methods that have both. The methods disagree on it if two put it in opposite orders, each by more than any stated margin, and it's otherwise too close to tell if one is within that margin. Signs are counted likewise. A percentage is null where the mean size is within the margin. Agreement between methods doesn't show that they're right.", "quantities": [{"quantity": "adsorption energy, in eV", "methods_and_checks": ["Plane-wave PAW DFT, with one adsorbate in a periodic slab's cell. A learned potential proposed the poses, r²SCAN+rVV10 relaxed the best, and the other functionals took its lowest structure, which they relaxed again on metals and left as it was elsewhere, so another form may be lower in them. Each value is for the lowest structure found in which the adsorbate stays whole, counted from the clean slab and the free adsorbate, and is negative for binding. A member that reacted in every start, or in effect in its lowest structure, is missing. Reactions weren't searched for and no barrier was calculated, so a member with no remark on a lower product may be only metastable too. Members can also differ in their cell, as each one's coverage shows, and unlike surfaces in their slab's thickness and in how fully they're ended."], "members": [{"member": "bare AlN(10-10)", "note": "1.1 per nm²; Al bonded to the surface's Al at 2.44 Å; counted from the monomer, though its vapour can be largely dimers; the search also met a lower product of a reaction, at -4.37 eV in r²SCAN+rVV10; its class is unchecked against measurements", "r²SCAN+rVV10": -4.28, "rev-vdW-DF2": -3.97, "RPBE-D3": -3.9, "HSE06-D3": -4.66, "ωB97M-V": -4.4}, {"member": "AlN(10-10), with one F on each top Al and one H on each top N", "note": "1.1 per nm²; Al bonded to the surface's F at 1.86 Å, hydrogen-bonded; counted from the monomer, though its vapour can be largely dimers; its class is unchecked against measurements", "r²SCAN+rVV10": -1.4, "rev-vdW-DF2": -1.15, "RPBE-D3": -1.1, "HSE06-D3": -1.47, "ωB97M-V": -1.41}, {"member": "AlN(10-10), with one NH₂ on each top Al and one H on each top N", "note": "1.1 per nm²; Al bonded to the surface's N at 1.96 Å, hydrogen-bonded; counted from the monomer, though its vapour can be largely dimers; its class is unchecked against measurements", "r²SCAN+rVV10": -2.47, "rev-vdW-DF2": -2.17, "RPBE-D3": -2.19, "HSE06-D3": -2.68, "ωB97M-V": -2.5}, {"member": "AlN(10-10), with one OH on each top Al and one H on each top N", "note": "1.1 per nm²; Al bonded to the surface's O at 1.70 Å, hydrogen-bonded, with 1 O–H bond of the slab opened; counted from a metastable form of the clean slab; counted from the monomer, though its vapour can be largely dimers; its class is unchecked against measurements", "r²SCAN+rVV10": -2.29, "rev-vdW-DF2": -2.06, "RPBE-D3": -1.87, "HSE06-D3": -2.4, "ωB97M-V": -2.2}], "agreement": {"margin": 0.05, "all methods": {"on_each_member's_sign": {"agree": 4, "disagree": 0}, "on_each_pair's_order": {"agree": 6, "disagree": 0}}, "rev-vdW-DF2 against r²SCAN+rVV10": {"on_each_member's_sign": {"agree": 4, "disagree": 0}, "on_each_pair's_order": {"agree": 6, "disagree": 0}, "mean_difference": 0.273, "mean_absolute_difference_as_percent_of_the_mean_size": 10.4, "mean_absolute_difference_in_changes_between_members_as_percent_of_their_mean_size": 3.3}, "RPBE-D3 against r²SCAN+rVV10": {"on_each_member's_sign": {"agree": 4, "disagree": 0}, "on_each_pair's_order": {"agree": 6, "disagree": 0}, "mean_difference": 0.345, "mean_absolute_difference_as_percent_of_the_mean_size": 13.2, "mean_absolute_difference_in_changes_between_members_as_percent_of_their_mean_size": 5.7}, "HSE06-D3 against r²SCAN+rVV10": {"on_each_member's_sign": {"agree": 4, "disagree": 0}, "on_each_pair's_order": {"agree": 6, "disagree": 0}, "mean_difference": -0.192, "mean_absolute_difference_as_percent_of_the_mean_size": 7.4, "mean_absolute_difference_in_changes_between_members_as_percent_of_their_mean_size": 11.7}, "ωB97M-V against r²SCAN+rVV10": {"on_each_member's_sign": {"agree": 4, "disagree": 0}, "on_each_pair's_order": {"agree": 6, "disagree": 0}, "mean_difference": -0.0175, "mean_absolute_difference_as_percent_of_the_mean_size": 2.4, "mean_absolute_difference_in_changes_between_members_as_percent_of_their_mean_size": 7.4}}}]}